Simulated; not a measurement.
{"material": "Pm-3m YMg(110) on Cmcm BaPdS₂(110)", "family": "metals on semiconductors and insulators", "design": {"substrate": "BaPdS2", "film": "YMg", "fit": 1}, "method": "One abrupt interface between two stoichiometric slabs in vacuum, at 0 K, with the film strained to the substrate. Indices are on the axes of each space group's standard setting. Each crystal was relaxed beforehand in r²SCAN+rVV10 in VASP. The learned potential PET-MAD ranked its faces and endings, and with D3 chose the arrangement, and but for magnetic metals and some other magnets set the film's thinning and inner displacements and each slab's far face, which DFT holds as they are. r²SCAN+rVV10 in our DFT code (PAW, 480 eV, dipole correction) relaxed up to 6 Å on each side of the interface, and the same atoms of each slab alone, for up to three pairs of endings. The values are those of the pair with the highest work of separation less the cost of its two cuts, which is the potential's less what the bare slabs gain in DFT. Band edges are those of the unstrained bulk crystals in HSE06, plus any spin–orbit shift from r²SCAN in VASP, lined up by the atoms' potentials in each slab's middle, and followed to the interface along any field there.", "check_against_measurements": {"summary": "The barriers were compared with published measurements on 249 pairs, whatever face was measured and with a pair's two barriers related by its measured gap, and were 0.45 eV off for electrons and 0.53 for holes (root mean square), with the largest misses on wide gaps. Their differences between two substrates under one metal beat predicting none, though for electrons only narrowly without the gaps of over 5 eV, but those between two metals on one substrate didn't: they were 0.44 eV off against 0.38, though 70% of those measured at 0.2 eV or more had the right sign. The works were compared with those of 62 pairs, mostly from liquid drops on ceramics or glass and then raised by 28% (the median by which the solid metals' calculated surface energies exceed their liquids' measured surface tensions), and were 0.76 J/m² too high on average, most of all on nitrides, SiC and diamond, and their differences were worse than predicting none (1.04 against 0.54 J/m²). The dipole is unchecked. Where two metals' barriers were calculated to differ by 0.65 eV or more, the measured difference was typically a third of that, so a ranking of metals is the calculation's, and may not hold in real contacts. The 25 electron barriers that were calculated at 0.6 eV or less, with 1.5 eV or more for holes, were 0.5 eV too low on average. About a fifth of the library was added after this comparison: most of its magnets, ordered alloys and semimetals, every crystal of over 24 atoms, and those with Pr, Nd or a noble gas. Eleven electron barriers with those metals, seven of them Cr's, were then 0.77 eV off, or 0.43 without Cr on BN, which was 2.2 eV too low. Three more were stopped unfinished.", "properties": {"electron barrier": {"bar": "missed, with an error in a change of substrate of 0.63 eV, against a bar of 0.40 and 1.31 for predicting no change", "least_change_taken_as_resolved": "0.65 eV"}, "hole barrier": {"bar": "missed, with an error in a change of substrate of 0.80 eV, against a bar of 0.40 and 1.71 for predicting no change", "least_change_taken_as_resolved": "0.8 eV"}}, "failed": {"a barrier's change between two metals on one substrate": "an error of 0.44 eV, against a bar of 0.40 and 0.38 for predicting no change", "work of separation": "an error in a change of 1.04 J/m², against a bar of 0.45 and 0.54 for predicting no change"}}, "known_limit": "Against measurements of liquid metals on crystals with a gap, this method's works of separation did worse than predicting no change. They are those of ideal, clean faces, and can be many times the measured ones, above all on diamond, SiC and nitrides.", "warnings": ["Nothing tests how far the two crystals would react in time, or whether this interface could be grown. Other faces, endings or oxygen contents can give very different values."], "caution": "Some of these results are doubtful; see the notes after them.", "substrate": {"formula": "BaPdS2", "space_group": "Cmcm", "lattice_lengths_A": [6.777, 10.667, 5.605], "face": "(110)", "cells_in_the_ending": 1, "outer_planes_before_relaxing": "BaS, S at 1.2 Å, Pd₂ at 2.0 Å, S at 2.8 Å", "on_the_relaxed_bare_face": "each element's outermost atom lies at a depth of 0.0 Å for S, 0.2 Å for Ba and 1.9 Å for Pd", "hse06_gap_eV": 1.2, "r2scan_rvv10_gap_without_spin_orbit_coupling_eV": 0.33, "spin_orbit_coupling_included": true, "bare_ionisation_energy_eV": 4.14, "bare_electron_affinity_eV": 2.94}, "film": {"formula": "YMg", "space_group": "Pm-3m", "lattice_lengths_A": [3.802, 3.802, 3.802], "face": "(110)", "cells_in_the_ending": 1, "outer_planes_before_relaxing": "YMg, YMg at 2.7 Å", "on_the_relaxed_bare_face": "each element's outermost atom lies at a depth of 0.0 Å for Mg and 0.2 Å for Y", "note": "The lattice lengths are the unstrained crystal's, and the bare levels the strained film's.", "bare_work_function_eV": 3.66}, "fit": "5 cells of YMg(110) on 3 of BaPdS₂(110), with [1-10] along [001], in 106.2 Å² and 146 atoms; the film is strained by +4.2% and −0.3% in the plane and +0.1% along its normal", "values": {"electron_barrier_eV": -0.13, "hole_barrier_eV": 1.33, "work_of_separation_J_per_m2": 2.69, "shortest_distance_across_A": 2.41, "interface_dipole_eV": 0.86}, "standard_errors": {"electron_barrier_eV": 0.2, "hole_barrier_eV": 0.2, "interface_dipole_eV": 0.2}, "definitions": {"electron_barrier_eV": "The substrate's conduction edge less the Fermi level.", "hole_barrier_eV": "The Fermi level less the substrate's valence edge.", "work_of_separation_J_per_m2": "The energy to part the interface into two relaxed slabs, with the film still strained.", "shortest_distance_across_A": "The shortest distance between an atom of the substrate and one of the film.", "interface_dipole_eV": "How far joining raises the film's levels against the substrate's, from where a common vacuum level puts them.", "standard_errors": "Rough allowances for tied endings, a field in a slab, charge in r²SCAN's bands or a semimetal's gap on the k-mesh. They aren't statistical, and leave out the method's own error."}, "search": ["the learned potential PET-MAD, with D3's dispersion, relaxed 32 placings, and has a work of separation of 2.69 J/m² for this one", "BaPdS₂ ends, before relaxing and in one cell of its face, in BaS, S at 1.2 Å, Pd₂ at 2.0 Å, S at 2.8 Å", "YMg ends, before relaxing and in one cell of its face, in YMg, YMg at 2.7 Å"], "other_endings": [], "bonding": "shortest distance across 2.41 Å (Mg–S, the film's atom first); contacts within 1.17 times their covalent radii and 0.7 Å of both atoms' shortest: Mg–S 6.6 per nm² at 2.41–2.62 Å, Y–S 12.2 per nm² at 2.57–3.06 Å, Mg–Pd 3.8 per nm² at 2.66–2.74 Å, Y–Pd 5.6 per nm² at 3.00–3.21 Å", "structure": {"cell_A": [[5.605, 0.0, 0.0], [0.0, 18.956, 0.0], [0.0, 0.0, 48.0]], "symbols": "Ba S S Pd Pd S S Ba Ba S S Pd Pd S S Ba Ba S S Pd Pd S S Ba Ba S S Pd Pd S S Ba Ba S S Pd Pd S S Ba Ba S S Pd Pd S S Ba Ba S S Pd Pd S S Ba Ba S S Pd Pd S S Ba Ba S S Pd Pd S S Ba Ba S S Pd Pd S S Ba Ba S S Pd Pd S S Ba Ba S S Pd Pd S S Ba Y Mg Y Mg Y Mg Y Mg Y Mg Y Mg Y Mg Y Mg Y Mg Y Mg Y Mg Y Mg Y Mg Y Mg Y Mg Y Mg Y Mg Y Mg Y Mg Y Mg Y Mg Y Mg Y Mg Y Mg Y Mg", "substrate_atoms": 96, "positions_from_the_learned_potential_A": [[4.21, 1.13, 7.34], [4.2, 4.35, 7.13], [1.4, 6.27, 8.16], [2.8, 4.51, 9.01], [0.01, 4.5, 9.0], [4.21, 2.8, 9.88], [1.4, 4.59, 10.96], [1.4, 1.38, 11.06], [4.2, 4.12, 12.76], [4.2, 0.94, 12.86], [1.4, 2.68, 13.96], [2.8, 0.95, 14.76], [0.0, 0.95, 14.76], [4.2, 5.54, 15.57], [1.4, 0.96, 16.67], [1.4, 4.1, 16.76], [4.2, 0.49, 18.49], [4.2, 3.63, 18.58], [1.4, 5.36, 19.68], [2.8, 3.63, 20.48], [0.0, 3.63, 20.48], [4.2, 1.9, 21.29], [1.4, 3.64, 22.39], [1.4, 0.46, 22.48], [4.19, 2.99, 24.17], [4.08, 6.13, 24.61], [1.48, 2.19, 25.72], [3.34, 0.98, 26.84], [1.14, 2.05, 28.29], [4.97, 6.99, 28.32], [2.66, 4.02, 28.47], [1.14, 5.51, 26.22], [4.21, 7.45, 7.34], [4.2, 10.67, 7.13], [1.4, 12.59, 8.16], [2.8, 10.83, 9.01], [0.01, 10.82, 9.0], [4.21, 9.11, 9.88], [1.4, 10.91, 10.96], [1.4, 7.7, 11.06], [4.2, 10.44, 12.76], [4.2, 7.26, 12.86], [1.4, 9.0, 13.96], [2.8, 7.27, 14.76], [0.0, 7.27, 14.76], [4.2, 11.86, 15.57], [1.4, 7.27, 16.67], [1.4, 10.42, 16.76], [4.2, 6.81, 18.49], [4.2, 9.95, 18.58], [1.4, 11.68, 19.68], [2.8, 9.95, 20.48], [0.0, 9.95, 20.48], [4.2, 8.22, 21.29], [1.4, 9.96, 22.39], [1.4, 6.78, 22.48], [4.24, 9.49, 24.09], [3.92, 12.55, 24.88], [1.58, 8.72, 25.58], [3.47, 7.6, 26.66], [1.29, 8.64, 27.95], [4.26, 11.62, 28.45], [1.23, 9.8, 29.95], [1.14, 11.85, 26.44], [4.21, 13.77, 7.34], [4.2, 16.99, 7.13], [1.4, 18.91, 8.16], [2.8, 17.15, 9.01], [0.01, 17.14, 9.0], [4.21, 15.43, 9.88], [1.4, 17.22, 10.96], [1.4, 14.02, 11.06], [4.2, 16.76, 12.76], [4.2, 13.58, 12.86], [1.4, 15.32, 13.96], [2.8, 13.59, 14.76], [0.0, 13.59, 14.76], [4.2, 18.18, 15.57], [1.4, 13.59, 16.67], [1.4, 16.73, 16.76], [4.2, 13.12, 18.49], [4.2, 16.27, 18.58], [1.4, 18.0, 19.68], [2.8, 16.27, 20.48], [0.0, 16.27, 20.48], [4.2, 14.54, 21.29], [1.4, 16.28, 22.39], [1.4, 13.1, 22.48], [4.12, 15.75, 24.01], [4.04, 18.75, 24.57], [1.14, 14.8, 25.46], [3.33, 14.37, 26.66], [0.13, 14.93, 27.79], [5.02, 0.29, 28.3], [2.41, 15.83, 28.28], [1.14, 17.94, 26.12], [3.88, 2.07, 40.68], [1.08, 3.96, 40.87], [1.08, 2.07, 38.2], [3.89, 3.96, 38.1], [3.88, 2.07, 35.48], [1.08, 3.96, 35.48], [1.08, 2.04, 32.89], [3.85, 3.82, 32.8], [3.8, 2.06, 29.82], [0.98, 3.89, 30.32], [3.88, 5.86, 40.68], [1.08, 7.76, 40.87], [1.08, 5.86, 38.2], [3.89, 7.76, 38.1], [3.88, 5.86, 35.48], [1.08, 7.76, 35.48], [1.06, 5.78, 32.94], [3.92, 7.78, 32.69], [3.77, 5.65, 30.24], [0.98, 7.3, 30.28], [3.88, 9.65, 40.68], [1.08, 11.55, 40.87], [1.08, 9.65, 38.2], [3.89, 11.55, 38.1], [3.88, 9.65, 35.48], [1.08, 11.55, 35.48], [1.09, 9.68, 32.65], [3.95, 11.65, 32.66], [3.88, 9.23, 29.38], [0.51, 12.11, 30.19], [3.88, 13.44, 40.68], [1.08, 15.34, 40.87], [1.08, 13.44, 38.2], [3.89, 15.34, 38.1], [3.88, 13.44, 35.48], [1.08, 15.34, 35.48], [1.11, 13.52, 32.91], [3.9, 15.35, 32.64], [3.61, 13.83, 29.6], [0.85, 15.41, 30.3], [3.88, 17.23, 40.68], [1.08, 0.17, 40.87], [1.08, 17.23, 38.2], [3.89, 0.17, 38.1], [3.88, 17.23, 35.48], [1.08, 0.17, 35.48], [1.11, 17.28, 32.85], [3.93, 0.2, 32.69], [3.9, 17.32, 29.87], [1.08, 0.19, 30.26]], "relaxed_positions_A": [[4.21, 1.13, 7.34], [4.2, 4.35, 7.13], [1.4, 6.27, 8.16], [2.8, 4.51, 9.01], [0.01, 4.5, 9.0], [4.21, 2.8, 9.88], [1.4, 4.59, 10.96], [1.4, 1.38, 11.06], [4.2, 4.12, 12.76], [4.2, 0.94, 12.86], [1.4, 2.68, 13.96], [2.8, 0.95, 14.76], [0.0, 0.95, 14.76], [4.2, 5.54, 15.57], [1.4, 0.96, 16.67], [1.4, 4.1, 16.76], [4.2, 0.49, 18.49], [4.2, 3.63, 18.58], [1.4, 5.36, 19.68], [2.8, 3.63, 20.48], [0.0, 3.63, 20.48], [4.2, 1.9, 21.29], [1.4, 3.64, 22.39], [1.4, 0.46, 22.48], [4.2, 2.99, 24.22], [4.09, 6.15, 24.58], [1.47, 2.21, 25.73], [3.36, 1.02, 26.85], [1.09, 2.06, 28.26], [4.95, 6.95, 28.33], [2.64, 3.98, 28.47], [1.15, 5.57, 26.22], [4.21, 7.45, 7.34], [4.2, 10.67, 7.13], [1.4, 12.59, 8.16], [2.8, 10.83, 9.01], [0.01, 10.82, 9.0], [4.21, 9.11, 9.88], [1.4, 10.91, 10.96], [1.4, 7.7, 11.06], [4.2, 10.44, 12.76], [4.2, 7.26, 12.86], [1.4, 9.0, 13.96], [2.8, 7.27, 14.76], [0.0, 7.27, 14.76], [4.2, 11.86, 15.57], [1.4, 7.27, 16.67], [1.4, 10.42, 16.76], [4.2, 6.81, 18.49], [4.2, 9.95, 18.58], [1.4, 11.68, 19.68], [2.8, 9.95, 20.48], [0.0, 9.95, 20.48], [4.2, 8.22, 21.29], [1.4, 9.96, 22.39], [1.4, 6.78, 22.48], [4.24, 9.46, 24.15], [3.95, 12.57, 24.9], [1.56, 8.74, 25.59], [3.47, 7.63, 26.69], [1.31, 8.69, 27.95], [4.24, 11.64, 28.48], [1.22, 9.79, 29.99], [1.17, 11.86, 26.47], [4.21, 13.77, 7.34], [4.2, 16.99, 7.13], [1.4, 18.91, 8.16], [2.8, 17.15, 9.01], [0.01, 17.14, 9.0], [4.21, 15.43, 9.88], [1.4, 17.22, 10.96], [1.4, 14.02, 11.06], [4.2, 16.76, 12.76], [4.2, 13.58, 12.86], [1.4, 15.32, 13.96], [2.8, 13.59, 14.76], [0.0, 13.59, 14.76], [4.2, 18.18, 15.57], [1.4, 13.59, 16.67], [1.4, 16.73, 16.76], [4.2, 13.12, 18.49], [4.2, 16.27, 18.58], [1.4, 18.0, 19.68], [2.8, 16.27, 20.48], [0.0, 16.27, 20.48], [4.2, 14.54, 21.29], [1.4, 16.28, 22.39], [1.4, 13.1, 22.48], [4.13, 15.73, 24.04], [4.05, 18.75, 24.55], [1.19, 14.84, 25.44], [3.34, 14.36, 26.71], [0.12, 15.0, 27.78], [4.99, 0.3, 28.33], [2.42, 15.82, 28.25], [1.13, 18.0, 26.14], [3.88, 2.08, 40.73], [1.08, 3.97, 40.92], [1.08, 2.08, 38.24], [3.89, 3.97, 38.15], [3.88, 2.08, 35.53], [1.08, 3.97, 35.53], [1.09, 2.06, 32.95], [3.84, 3.84, 32.84], [3.78, 2.06, 29.86], [0.96, 3.88, 30.31], [3.88, 5.87, 40.73], [1.08, 7.76, 40.92], [1.08, 5.87, 38.24], [3.89, 7.76, 38.15], [3.88, 5.87, 35.53], [1.08, 7.76, 35.53], [1.07, 5.78, 32.96], [3.92, 7.76, 32.71], [3.73, 5.65, 30.22], [0.97, 7.3, 30.26], [3.88, 9.66, 40.73], [1.08, 11.56, 40.92], [1.08, 9.66, 38.24], [3.89, 11.56, 38.15], [3.88, 9.66, 35.53], [1.08, 11.56, 35.53], [1.1, 9.64, 32.66], [3.96, 11.63, 32.69], [3.88, 9.22, 29.41], [0.51, 12.09, 30.24], [3.88, 13.45, 40.73], [1.08, 15.35, 40.92], [1.08, 13.45, 38.24], [3.89, 15.35, 38.15], [3.88, 13.45, 35.53], [1.08, 15.35, 35.53], [1.1, 13.55, 32.95], [3.91, 15.4, 32.68], [3.62, 13.84, 29.65], [0.86, 15.42, 30.3], [3.88, 17.24, 40.73], [1.08, 0.18, 40.92], [1.08, 17.24, 38.24], [3.89, 0.18, 38.15], [3.88, 17.24, 35.53], [1.08, 0.18, 35.53], [1.12, 17.3, 32.86], [3.93, 0.21, 32.72], [3.93, 17.32, 29.85], [1.05, 0.23, 30.27]], "largest_force_eV_per_A": 0.016}, "notes_on_the_results": {"warnings": ["The Fermi level has reached r²SCAN's own conduction band, whose carriers hold it back, so the barriers are less sure. The edges are read just behind the relaxed atoms.", "A negative barrier's size isn't reliable, since the edges were corrected after the charge had settled, and the k-mesh misses the band's extremum. It means that there is little or no barrier, and that the other is about the gap.", "The joined cell has rearranged, moving an atom of S in BaPdS₂ by 4.2 Å, and another search could end elsewhere.", "The crystals have begun to react or mix, and the values include that. These atoms have lost at least half of their shortest bonds to their own crystal, and are bonded to the other: 2 S of BaPdS₂ (from Pd to Mg), 1 S of BaPdS₂ (from Pd to Y) and 1 Pd of BaPdS₂ (from S to Mg)."]}, "run_times": ["structure search with the learned potential PET-MAD and D3 (146 atoms): 556 s on 16 vCPUs (AMD EPYC).", "r²SCAN+rVV10 potentials and edges of a bulk crystal in our DFT code (8 atoms): 9 s on 16 vCPUs (Intel Xeon).", "HSE06 band edges of a bulk crystal in our DFT code (8 atoms): 12 s on 16 vCPUs (AMD EPYC).", "r²SCAN+rVV10 relaxation of a slab in our DFT code, 3 runs (50 to 146 atoms): 30 to 1,077 s each on 16 vCPUs (AMD EPYC, Intel Xeon).", "r²SCAN+rVV10 single point of a slab in our DFT code, 3 runs (50 to 146 atoms): 43 to 465 s each on 16 vCPUs (AMD EPYC)."]}